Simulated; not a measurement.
{"formula": "Cs2UO2Se2", "space_group": "C2/m", "property": "effective masses", "method": {"name": "r²SCAN+rVV10 without spin–orbit coupling or phonons, as the bare bands' conductivity masses, averaged over each edge's carriers at 300 K", "program": "The DFT code and BoltzTraP2 26.3.1"}, "notes": ["A carrier's mass is the harmonic mean over directions.", "The distance to the next band is the least at one k-point, among the states within 0.1 eV of the edge.", "Values are capped at 50 mₑ. A heavier mass is only rough, and the interpolation's noise can make it far too light.", "In reality an actinide's 5f bands are much changed by spin–orbit coupling and by correlation, which are left out, so the figures for any edge that is made of them are only a rough guide.", "Coordinates of k are in the reciprocal axes of the conventional cell.", "The remaining notes are on the crystal's structure and ground state.", "The gap in r²SCAN+rVV10 is typically 20 to 30% too narrow, by our tests.", "With spin–orbit coupling a gap in r²SCAN+rVV10 is usually too narrow, so it needn't be nearer the real one than the gap without."], "caution": "Some of these results are doubtful; see the notes after them.", "structure": {"cell": {"a": 13.687, "b": 4.272, "c": 8.036, "beta": 119.86}, "sites": [["Cs", "4i", 0.1784, 0, 0.7001], ["U", "2a", 0, 0, 0], ["O", "4i", 0.1475, 0, 0.0634], ["Se", "4i", 0.4581, 0, 0.7366]], "relaxed_in": "r²SCAN+rVV10", "starting_structure": "a guess, made by putting other elements into another crystal's structure, and relaxing or resizing it with learned potentials"}, "values": {"electron_mass_mₑ": 9.2, "electron_masses_by_direction_mₑ": {"along b": 3.2, "at 2° from c": "over 50", "at 2° from the normal to the bc plane": "over 50"}, "electron_density_of_states_mass_mₑ": 24, "effective_density_of_conduction_states_at_300_K_per_cm3": 3e+21, "conduction_bottom_at": "zone-boundary point k = (0.5, 0.5, −0.5)", "distance_to_the_next_conduction_band_eV": 0.0, "hole_mass_mₑ": 3.4, "hole_masses_by_direction_mₑ": {"at 19° from a": 2.2, "along b": 4.4, "at 19° from the normal to the ab plane": 5.3}, "hole_density_of_states_mass_mₑ": 6.5, "effective_density_of_valence_states_at_300_K_per_cm3": 4.2e+20, "valence_top_at": "zone-boundary point k = (0, 0, 0.5)", "distance_to_the_next_valence_band_eV": 0.05}, "ground_state": {"method": "r²SCAN+rVV10", "program": "dft", "energy_above_hull_meV_per_atom": 0, "magnetic_order": "none"}, "notes_on_the_results": {"notes": ["Electrons, whose edge lies at the zone-boundary point k = (0.5, 0.5, −0.5): 3.17 mₑ along b, 160 at 2° from c and 350 at 2° from the normal to the bc plane, with a harmonic mean of 9.23. Their density-of-states mass, with all bands and valleys, is 24.2 mₑ. At the edge's own wavevector, the next band lies 0.05 eV higher. Among the states within 0.1 eV of the edge, that vertical distance falls to zero."], "on_the_method": {"known_error": "We have no test on bands as narrow as its electrons' and holes', whose masses depend strongly on the functional, and whose real carriers often hop as small polarons."}}, "run_times": {"this_property": ["r²SCAN+rVV10 single point with band energies, 2 runs (7 atoms, 48 k-points): 13 s (bands at 2 k-points) and 20 s (bands at 85 k-points) on 4 vCPUs (Intel Xeon).", "r²SCAN+rVV10 single point with band energies, 4 runs (7 atoms, 48 k-points): from 9 s (bands at 275 k-points) to 26 s (bands at 320 k-points) on 16 vCPUs, summing to 57 s.", "BoltzTraP2, band interpolation and Boltzmann transport (7 atoms, 7 bands, 620 irreducible k-points): 12 s on 4 vCPUs (AMD EPYC).", "Together these used 18 vCPU-minutes."]}}